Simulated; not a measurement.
{"series": "Adsorption of O on hydroxylated Al₂O₃, beyond DFT", "what_changes": "its form and face", "about": "These values are gathered from the members' own records, and the series may have further members that aren't given here. A pair of members is compared in the methods that have both. The methods disagree on it if two put it in opposite orders, each by more than any stated margin, and it's otherwise too close to tell if one is within that margin. Signs are counted likewise. A percentage is null where the mean size is within the margin. Agreement between methods doesn't show that they're right.", "quantities": [{"quantity": "adsorption energy, in eV", "methods_and_checks": ["Plane-wave PAW DFT, with one adsorbate in a periodic slab's cell. A learned potential proposed the poses, r²SCAN+rVV10 relaxed the best, and the other functionals took its lowest structure, which they relaxed again on metals and left as it was elsewhere, so another form may be lower in them. Each value is for the lowest structure found in which the adsorbate stays whole, counted from the clean slab and the free adsorbate, and is negative for binding. A member that reacted in every start, or in effect in its lowest structure, is missing. Reactions weren't searched for and no barrier was calculated, so a member with no remark on a lower product may be only metastable too. Members can also differ in their cell, as each one's coverage shows, and unlike surfaces in their slab's thickness and in how fully they're ended. The methods beyond DFT are single points on r²SCAN+rVV10's structures. The RPA takes the whole slab and PBEsol's orbitals, and rSE adds renormalised single excitations. A CCSD(T)-corrected value is RPA+rSE's on the slab, or failing that r²SCAN+rVV10's, plus CCSD(T)'s difference from it on a capped cluster."], "members": [{"member": "hydroxylated α-Al₂O₃(0001), with 15.3 bridging OH per nm²", "note": "0.7 per nm²; O bonded to the surface's O at 1.48 Å, hydrogen-bonded; in r²SCAN+rVV10 its class is unchecked against measurements; in RPA+rSE its class is unchecked against measurements", "RPA+rSE": -1.12, "RPA": -0.78, "r²SCAN+rVV10": -1.16, "rev-vdW-DF2": -1.59, "RPBE-D3": -1.23, "HSE06-D3": -1.0, "ωB97M-V": -1.08}, {"member": "amorphous Al₂O₃ with 7.2 OH per nm²", "note": "0.9 per nm²; O bonded to the surface's Al at 1.93 Å, hydrogen-bonded, with 1 O–H bond of the slab opened, reaching below the outermost atoms; counted from a metastable form of the clean slab; the search also met a lower product of a reaction, at -1.89 eV in r²SCAN+rVV10; in r²SCAN+rVV10 its class is unchecked against measurements; in RPA+rSE its class is unchecked against measurements", "RPA+rSE": -1.78, "RPA": -1.49, "r²SCAN+rVV10": -1.85, "rev-vdW-DF2": -2.16, "RPBE-D3": -1.75, "HSE06-D3": -1.61, "ωB97M-V": -1.75}], "agreement": {"margin": 0.05, "all methods": {"on_each_member's_sign": {"agree": 2, "disagree": 0}, "on_each_pair's_order": {"agree": 1, "disagree": 0}}, "RPA against RPA+rSE": {"on_each_member's_sign": {"agree": 2, "disagree": 0}, "on_each_pair's_order": {"agree": 1, "disagree": 0}, "mean_difference": 0.315, "mean_absolute_difference_as_percent_of_the_mean_size": 21.7, "mean_absolute_difference_in_changes_between_members_as_percent_of_their_mean_size": 7.6}, "r²SCAN+rVV10 against RPA+rSE": {"on_each_member's_sign": {"agree": 2, "disagree": 0}, "on_each_pair's_order": {"agree": 1, "disagree": 0}, "mean_difference": -0.055, "mean_absolute_difference_as_percent_of_the_mean_size": 3.8, "mean_absolute_difference_in_changes_between_members_as_percent_of_their_mean_size": 4.5}, "rev-vdW-DF2 against RPA+rSE": {"on_each_member's_sign": {"agree": 2, "disagree": 0}, "on_each_pair's_order": {"agree": 1, "disagree": 0}, "mean_difference": -0.425, "mean_absolute_difference_as_percent_of_the_mean_size": 29.3, "mean_absolute_difference_in_changes_between_members_as_percent_of_their_mean_size": 13.6}, "RPBE-D3 against RPA+rSE": {"on_each_member's_sign": {"agree": 2, "disagree": 0}, "on_each_pair's_order": {"agree": 1, "disagree": 0}, "mean_difference": -0.04, "mean_absolute_difference_as_percent_of_the_mean_size": 4.8, "mean_absolute_difference_in_changes_between_members_as_percent_of_their_mean_size": 21.2}, "HSE06-D3 against RPA+rSE": {"on_each_member's_sign": {"agree": 2, "disagree": 0}, "on_each_pair's_order": {"agree": 1, "disagree": 0}, "mean_difference": 0.145, "mean_absolute_difference_as_percent_of_the_mean_size": 10.0, "mean_absolute_difference_in_changes_between_members_as_percent_of_their_mean_size": 7.6}, "ωB97M-V against RPA+rSE": {"on_each_member's_sign": {"agree": 2, "disagree": 0}, "on_each_pair's_order": {"agree": 1, "disagree": 0}, "mean_difference": 0.035, "mean_absolute_difference_as_percent_of_the_mean_size": 2.4, "mean_absolute_difference_in_changes_between_members_as_percent_of_their_mean_size": 1.5}}}]}